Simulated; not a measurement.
{"material": "I4₁/amd YSi₂(103) on P2₁ Te₂O₅(100)", "family": "metals on semiconductors and insulators", "design": {"substrate": "Te2O5", "film": "YSi2", "fit": 1}, "method": "One abrupt interface between two stoichiometric slabs in vacuum, at 0 K, with the film strained to the substrate. Indices are on the axes of each space group's standard setting. Each crystal was relaxed beforehand in r²SCAN+rVV10 in VASP. The learned potential PET-MAD ranked its faces and endings, and with D3 chose the arrangement, and but for magnetic metals and some other magnets set the film's thinning and inner displacements and each slab's far face, which DFT holds as they are. r²SCAN+rVV10 in our DFT code (PAW, 480 eV, dipole correction) relaxed up to 6 Å on each side of the interface, and the same atoms of each slab alone, for up to three pairs of endings. The values are those of the pair with the highest work of separation less the cost of its two cuts, which is the potential's less what the bare slabs gain in DFT. Band edges are those of the unstrained bulk crystals in HSE06, plus any spin–orbit shift from r²SCAN in VASP, lined up by the atoms' potentials in each slab's middle, and followed to the interface along any field there.", "check_against_measurements": {"summary": "The barriers were compared with published measurements on 249 pairs, whatever face was measured and with a pair's two barriers related by its measured gap, and were 0.45 eV off for electrons and 0.53 for holes (root mean square), with the largest misses on wide gaps. Their differences between two substrates under one metal beat predicting none, though for electrons only narrowly without the gaps of over 5 eV, but those between two metals on one substrate didn't: they were 0.44 eV off against 0.38, though 70% of those measured at 0.2 eV or more had the right sign. The works were compared with those of 62 pairs, mostly from liquid drops on ceramics or glass and then raised by 28% (the median by which the solid metals' calculated surface energies exceed their liquids' measured surface tensions), and were 0.76 J/m² too high on average, most of all on nitrides, SiC and diamond, and their differences were worse than predicting none (1.04 against 0.54 J/m²). The dipole is unchecked. Where two metals' barriers were calculated to differ by 0.65 eV or more, the measured difference was typically a third of that, so a ranking of metals is the calculation's, and may not hold in real contacts. The 25 electron barriers that were calculated at 0.6 eV or less, with 1.5 eV or more for holes, were 0.5 eV too low on average. About a fifth of the library was added after this comparison: most of its magnets, ordered alloys and semimetals, every crystal of over 24 atoms, and those with Pr, Nd or a noble gas. Eleven electron barriers with those metals, seven of them Cr's, were then 0.77 eV off, or 0.43 without Cr on BN, which was 2.2 eV too low. Three more were stopped unfinished.", "properties": {"electron barrier": {"bar": "missed, with an error in a change of substrate of 0.63 eV, against a bar of 0.40 and 1.31 for predicting no change", "least_change_taken_as_resolved": "0.65 eV"}, "hole barrier": {"bar": "missed, with an error in a change of substrate of 0.80 eV, against a bar of 0.40 and 1.71 for predicting no change", "least_change_taken_as_resolved": "0.8 eV"}}, "failed": {"a barrier's change between two metals on one substrate": "an error of 0.44 eV, against a bar of 0.40 and 0.38 for predicting no change", "work of separation": "an error in a change of 1.04 J/m², against a bar of 0.45 and 0.54 for predicting no change"}}, "known_limit": "Against measurements of liquid metals on crystals with a gap, this method's works of separation did worse than predicting no change. They are those of ideal, clean faces, and can be many times the measured ones, above all on diamond, SiC and nitrides.", "warnings": ["Nothing tests how far the two crystals would react in time, or whether this interface could be grown. Other faces, endings or oxygen contents can give very different values."], "caution": "Some of these results are doubtful; see the notes after them.", "substrate": {"formula": "Te2O5", "space_group": "P2_1", "lattice_lengths_A": [5.371, 4.681, 7.903], "face": "(100)", "cells_in_the_ending": 1, "outer_planes_before_relaxing": "O, O at 0.6 Å, Te at 1.1 Å, TeO₂ at 1.7 Å", "on_the_relaxed_bare_face": "each element's outermost atom lies at a depth of 0.0 Å for O and 1.7 Å for Te", "hse06_gap_eV": 3.33, "r2scan_rvv10_gap_without_spin_orbit_coupling_eV": 2.56, "spin_orbit_coupling_included": true, "bare_ionisation_energy_eV": 9.54, "bare_electron_affinity_eV": 6.2}, "film": {"formula": "YSi2", "space_group": "I4_1/amd", "lattice_lengths_A": [3.953, 3.953, 14.593], "face": "(103)", "cells_in_the_ending": 1, "outer_planes_before_relaxing": "Si, YSi at 0.8 Å, YSi at 1.6 Å, Si at 2.3 Å", "on_the_relaxed_bare_face": "each element's outermost atom lies at a depth of 0.0 Å for Si and 0.9 Å for Y", "note": "The lattice lengths are the unstrained crystal's, and the bare levels the strained film's.", "bare_work_function_eV": 4.39}, "fit": "3 cells of YSi₂(103) on 3 of Te₂O₅(100), with [3-1-1] along [011], in 111.0 Å² and 240 atoms; the film is strained by +4.3% and −4.6% in the plane and +0.5% along its normal", "values": {"electron_barrier_eV": 0.2, "hole_barrier_eV": 3.13, "work_of_separation_J_per_m2": 3.0, "shortest_distance_across_A": 1.64, "interface_dipole_eV": -2.01}, "standard_errors": {"electron_barrier_eV": 0.2, "hole_barrier_eV": 0.2, "interface_dipole_eV": 0.2}, "definitions": {"electron_barrier_eV": "The substrate's conduction edge less the Fermi level.", "hole_barrier_eV": "The Fermi level less the substrate's valence edge.", "work_of_separation_J_per_m2": "The energy to part the interface into two relaxed slabs, with the film still strained.", "shortest_distance_across_A": "The shortest distance between an atom of the substrate and one of the film.", "interface_dipole_eV": "How far joining raises the film's levels against the substrate's, from where a common vacuum level puts them.", "standard_errors": "Rough allowances for tied endings, a field in a slab, charge in r²SCAN's bands or a semimetal's gap on the k-mesh. They aren't statistical, and leave out the method's own error."}, "search": ["the learned potential PET-MAD, with D3's dispersion, relaxed 32 placings of 2 pairs of endings, and has a work of separation of 3.02 J/m² for this one", "Te₂O₅ ends, before relaxing and in one cell of its face, in O, O at 0.6 Å, Te at 1.1 Å, TeO₂ at 1.7 Å", "YSi₂ ends, before relaxing and in one cell of its face, in Si, YSi at 0.8 Å, YSi at 1.6 Å, Si at 2.3 Å"], "other_endings": ["in the same DFT with Te₂O₅ ending in O, O at 1.0 Å, Te at 1.4 Å, TeO₂ at 2.0 Å, which ranks 0.15 J/m² behind: electron barrier 0.67 eV, hole barrier 2.67 eV, dipole −2.47 eV and work of separation 2.84 J/m², with a bare ionisation energy of 9.52 eV for Te₂O₅ and Si–O nearest across (its joined cell's furthest atom, of O, moved 2.93 Å; less sure, for a rearranged joined cell and the start of a reaction or of mixing)"], "bonding": "shortest distance across 1.64 Å (Si–O, the film's atom first); contacts within 1.17 times their covalent radii and 0.7 Å of both atoms' shortest: Si–O 5.4 per nm² at 1.64–1.68 Å, Y–O 9.0 per nm² at 2.18–2.39 Å", "structure": {"cell_A": [[4.681, 7.903, 0.0], [-9.362, 7.903, 0.0], [0.0, 0.0, 48.0]], "symbols": "O O Te O Te O O O O Te O Te O O O O Te O Te O O O O Te O Te O O O O Te O Te O O O O Te O Te O O O O Te O Te O O O O Te O Te O O O O Te O Te O O O O Te O Te O O O O Te O Te O O O O Te O Te O O O O Te O Te O O O O Te O Te O O O O Te O Te O O O O Te O Te O O O O Te O Te O O O O Te O Te O O O O Te O Te O O O O Te O Te O O O O Te O Te O O O O Te O Te O O O O Te O Te O O O O Te O Te O O Si Si Y Y Si Si Si Si Y Y Si Si Si Si Y Y Si Si Si Si Y Y Si Si Si Si Y Y Si Si Si Si Y Y Si Si Si Si Y Y Si Si Si Si Y Y Si Si Si Si Y Y Si Si Si Si Y Y Si Si Si Si Y Y Si Si Si Si Y Y Si Si", "substrate_atoms": 168, "positions_from_the_learned_potential_A": [[-2.98, 13.11, 7.14], [-3.75, 10.82, 8.33], [-2.88, 12.46, 8.8], [-6.53, 6.15, 9.36], [-4.59, 9.31, 9.35], [-2.9, 8.5, 9.52], [-1.59, 11.43, 9.82], [-4.03, 12.99, 10.26], [-0.58, 8.01, 10.9], [-6.94, 7.15, 10.94], [-4.19, 10.36, 10.94], [-0.52, 11.9, 11.45], [-6.06, 5.56, 11.97], [-1.63, 10.7, 12.49], [-3.95, 12.16, 12.89], [-3.7, 9.38, 13.53], [-2.85, 10.98, 13.97], [-1.9, 12.56, 14.47], [-4.67, 15.79, 14.55], [-7.71, 6.99, 14.64], [-1.62, 9.97, 15.11], [-3.96, 11.45, 15.5], [-5.37, 6.53, 15.97], [-2.33, 13.54, 16.05], [-4.24, 8.87, 16.14], [-0.5, 10.45, 16.64], [-1.36, 12.04, 17.08], [-1.63, 9.31, 17.7], [-3.97, 10.71, 18.09], [-3.7, 7.98, 18.71], [-2.85, 9.57, 19.15], [-1.9, 11.16, 19.65], [-4.67, 14.38, 19.74], [-3.03, 13.49, 19.82], [-1.62, 8.57, 20.29], [-3.96, 10.05, 20.68], [-5.37, 5.13, 21.15], [-2.33, 12.14, 21.24], [-4.24, 15.36, 21.32], [-0.5, 9.05, 21.82], [-1.36, 10.64, 22.26], [-1.59, 7.91, 23.01], [-4.02, 9.35, 23.32], [-3.73, 14.36, 24.01], [-2.93, 8.17, 24.37], [-1.65, 9.93, 25.37], [-5.01, 13.21, 24.92], [-3.6, 11.87, 25.1], [-6.16, 7.12, 25.43], [-4.3, 9.06, 26.8], [-1.17, 12.36, 26.55], [-2.54, 11.05, 26.51], [-4.5, 13.84, 26.81], [-4.9, 7.45, 27.53], [-1.8, 8.7, 28.76], [-7.13, 8.14, 29.85], [1.7, 5.21, 7.14], [0.93, 2.92, 8.33], [1.8, 4.56, 8.8], [2.83, 6.15, 9.36], [0.09, 1.4, 9.35], [-7.58, 8.5, 9.52], [-6.27, 11.43, 9.82], [0.65, 5.09, 10.26], [-5.26, 8.01, 10.9], [2.42, 7.15, 10.94], [0.49, 2.46, 10.94], [-5.2, 11.9, 11.45], [-6.06, 13.47, 11.97], [-6.31, 10.7, 12.49], [0.73, 4.26, 12.89], [-8.38, 9.38, 13.53], [-7.53, 10.98, 13.97], [-6.58, 12.56, 14.47], [0.01, 7.88, 14.55], [1.65, 6.99, 14.64], [-6.3, 9.97, 15.11], [0.72, 3.55, 15.5], [-5.37, 14.43, 15.97], [2.35, 5.64, 16.05], [0.44, 0.96, 16.14], [-5.19, 10.45, 16.64], [-6.04, 12.04, 17.08], [-6.31, 9.31, 17.7], [0.71, 2.81, 18.09], [-8.38, 7.98, 18.71], [-7.53, 9.57, 19.15], [-6.58, 11.16, 19.65], [0.01, 6.48, 19.74], [1.65, 5.59, 19.82], [-6.3, 8.57, 20.29], [0.72, 2.15, 20.68], [-5.37, 13.03, 21.15], [2.35, 4.24, 21.24], [0.44, 7.46, 21.32], [-5.19, 9.05, 21.82], [-6.04, 10.64, 22.26], [-6.32, 7.82, 22.86], [0.69, 1.3, 23.36], [0.95, 6.48, 23.87], [-7.44, 8.09, 24.36], [-6.53, 9.76, 24.93], [-0.35, 5.16, 24.7], [1.1, 3.8, 24.55], [3.15, 7.1, 25.5], [-8.45, 8.5, 25.98], [-6.15, 11.95, 26.44], [-7.64, 10.78, 26.11], [0.75, 5.55, 26.36], [4.16, 7.78, 27.3], [-6.38, 10.53, 28.89], [2.71, 6.75, 28.28], [-2.98, 5.21, 7.14], [0.93, 10.82, 8.33], [-2.88, 4.56, 8.8], [-1.85, 6.15, 9.36], [0.09, 9.31, 9.35], [1.78, 8.5, 9.52], [-1.59, 3.53, 9.82], [-4.03, 5.09, 10.26], [4.1, 8.01, 10.9], [-2.26, 7.15, 10.94], [0.49, 10.36, 10.94], [-0.52, 4.0, 11.45], [-1.38, 5.56, 11.97], [-1.63, 2.8, 12.49], [-3.95, 4.26, 12.89], [0.98, 9.38, 13.53], [-2.85, 3.07, 13.97], [-1.9, 4.66, 14.47], [-4.67, 7.88, 14.55], [-3.03, 6.99, 14.64], [-1.62, 2.07, 15.11], [-3.96, 3.55, 15.5], [-0.69, 6.53, 15.97], [-2.33, 5.64, 16.05], [0.44, 8.87, 16.14], [-0.5, 2.55, 16.64], [-1.36, 4.14, 17.08], [-1.63, 1.41, 17.7], [0.71, 10.71, 18.09], [0.98, 7.98, 18.71], [1.84, 9.57, 19.15], [-1.9, 3.25, 19.65], [-4.67, 6.48, 19.74], [-3.03, 5.59, 19.82], [3.06, 8.57, 20.29], [0.72, 10.05, 20.68], [-0.69, 5.13, 21.15], [-2.33, 4.24, 21.24], [-4.24, 7.46, 21.32], [-0.5, 1.14, 21.82], [-1.36, 2.74, 22.26], [3.06, 7.83, 22.9], [0.71, 9.28, 23.36], [-3.72, 6.49, 23.74], [1.85, 8.09, 24.34], [-1.91, 1.79, 25.03], [-5.04, 5.43, 24.79], [-3.5, 4.05, 24.71], [-1.39, 6.75, 25.77], [0.82, 8.39, 26.05], [-1.17, 3.96, 26.29], [-2.82, 3.07, 26.17], [-4.0, 6.14, 26.35], [-0.11, 7.09, 27.11], [2.29, 9.37, 28.74], [-1.98, 6.01, 28.87], [1.7, 2.91, 40.86], [-4.82, 13.64, 40.33], [-1.19, 2.75, 40.0], [1.36, 5.53, 39.4], [3.54, 7.7, 39.46], [1.5, 2.66, 38.6], [-0.02, 1.04, 37.83], [-6.65, 11.76, 37.05], [-4.58, 13.94, 37.1], [-0.36, 3.62, 36.27], [1.71, 5.8, 36.33], [-0.2, 0.69, 35.56], [2.89, 7.07, 34.81], [0.94, 2.01, 34.05], [-6.33, 12.06, 34.07], [2.53, 9.62, 33.32], [-0.07, 3.9, 33.17], [2.76, 6.68, 32.52], [1.26, 5.11, 31.65], [3.99, 8.15, 31.19], [-7.79, 10.17, 30.62], [-5.79, 12.65, 28.48], [-1.64, 2.19, 30.01], [0.76, 4.82, 29.49], [-1.42, 5.55, 40.86], [1.42, 8.37, 40.33], [-4.31, 5.39, 40.0], [-1.76, 8.16, 39.4], [0.42, 10.33, 39.46], [-1.62, 5.29, 38.6], [-3.14, 3.68, 37.83], [-0.41, 6.49, 37.05], [1.66, 8.67, 37.1], [-3.48, 6.25, 36.27], [-1.41, 8.44, 36.33], [-3.32, 3.33, 35.56], [-0.23, 9.71, 34.81], [-2.14, 4.6, 34.03], [-0.07, 6.78, 34.03], [-0.55, 12.23, 33.29], [-3.18, 6.53, 33.28], [-0.43, 9.26, 32.47], [-2.1, 7.73, 31.65], [0.73, 10.67, 31.04], [-1.84, 4.96, 30.79], [1.43, 7.68, 29.88], [-5.04, 4.7, 30.12], [-2.74, 7.41, 29.16], [-4.55, 8.18, 40.86], [-1.7, 11.01, 40.33], [-7.43, 8.02, 40.0], [-4.88, 10.79, 39.4], [-2.7, 12.96, 39.46], [-4.74, 7.93, 38.6], [-6.26, 6.31, 37.83], [-3.53, 9.13, 37.05], [-1.46, 11.3, 37.1], [-6.6, 8.89, 36.27], [-4.53, 11.07, 36.33], [-6.44, 5.96, 35.56], [-3.35, 12.34, 34.81], [-5.28, 7.26, 34.05], [-3.18, 9.41, 34.03], [-3.69, 14.88, 33.34], [-6.33, 9.19, 33.25], [-3.56, 11.97, 32.55], [-5.07, 10.43, 31.76], [-2.54, 13.2, 30.9], [-5.19, 7.51, 31.03], [-2.21, 10.29, 30.22], [-3.73, 15.0, 29.81], [-4.88, 9.99, 29.44]], "relaxed_positions_A": [[-2.98, 13.11, 7.14], [-3.75, 10.82, 8.33], [-2.88, 12.46, 8.8], [-6.53, 6.15, 9.36], [-4.59, 9.31, 9.35], [-2.9, 8.5, 9.52], [-1.59, 11.43, 9.82], [-4.03, 12.99, 10.26], [-0.58, 8.01, 10.9], [-6.94, 7.15, 10.94], [-4.19, 10.36, 10.94], [-0.52, 11.9, 11.45], [-6.06, 5.56, 11.97], [-1.63, 10.7, 12.49], [-3.95, 12.16, 12.89], [-3.7, 9.38, 13.53], [-2.85, 10.98, 13.97], [-1.9, 12.56, 14.47], [-4.67, 15.79, 14.55], [-7.71, 6.99, 14.64], [-1.62, 9.97, 15.11], [-3.96, 11.45, 15.5], [-5.37, 6.53, 15.97], [-2.33, 13.54, 16.05], [-4.24, 8.87, 16.14], [-0.5, 10.45, 16.64], [-1.36, 12.04, 17.08], [-1.63, 9.31, 17.7], [-3.97, 10.71, 18.09], [-3.7, 7.98, 18.71], [-2.85, 9.57, 19.15], [-1.9, 11.16, 19.65], [-4.67, 14.38, 19.74], [-3.03, 13.49, 19.82], [-1.62, 8.57, 20.29], [-3.96, 10.05, 20.68], [-5.37, 5.13, 21.15], [-2.33, 12.14, 21.24], [-4.24, 15.36, 21.32], [-0.5, 9.05, 21.82], [-1.36, 10.64, 22.26], [-1.62, 7.91, 22.98], [-4.0, 9.33, 23.27], [-3.77, 14.52, 23.98], [-2.91, 8.17, 24.37], [-1.76, 9.92, 24.96], [-5.04, 13.41, 24.95], [-3.46, 12.12, 24.95], [-6.11, 7.13, 25.3], [-5.04, 8.9, 27.38], [-1.07, 12.13, 26.44], [-2.56, 11.04, 26.21], [-4.46, 13.97, 26.76], [-5.15, 6.9, 27.67], [-2.05, 8.7, 28.37], [-6.88, 8.12, 29.76], [1.7, 5.21, 7.14], [0.93, 2.92, 8.33], [1.8, 4.56, 8.8], [2.83, 6.15, 9.36], [0.09, 1.4, 9.35], [-7.58, 8.5, 9.52], [-6.27, 11.43, 9.82], [0.65, 5.09, 10.26], [-5.26, 8.01, 10.9], [2.42, 7.15, 10.94], [0.49, 2.46, 10.94], [-5.2, 11.9, 11.45], [-6.06, 13.47, 11.97], [-6.31, 10.7, 12.49], [0.73, 4.26, 12.89], [-8.38, 9.38, 13.53], [-7.53, 10.98, 13.97], [-6.58, 12.56, 14.47], [0.01, 7.88, 14.55], [1.65, 6.99, 14.64], [-6.3, 9.97, 15.11], [0.72, 3.55, 15.5], [-5.37, 14.43, 15.97], [2.35, 5.64, 16.05], [0.44, 0.96, 16.14], [-5.19, 10.45, 16.64], [-6.04, 12.04, 17.08], [-6.31, 9.31, 17.7], [0.71, 2.81, 18.09], [-8.38, 7.98, 18.71], [-7.53, 9.57, 19.15], [-6.58, 11.16, 19.65], [0.01, 6.48, 19.74], [1.65, 5.59, 19.82], [-6.3, 8.57, 20.29], [0.72, 2.15, 20.68], [-5.37, 13.03, 21.15], [2.35, 4.24, 21.24], [0.44, 7.46, 21.32], [-5.19, 9.05, 21.82], [-6.04, 10.64, 22.26], [-6.32, 7.86, 22.82], [0.73, 1.37, 23.28], [0.89, 6.48, 23.85], [-7.42, 8.17, 24.35], [-6.42, 9.8, 24.87], [-0.32, 5.14, 24.79], [1.15, 3.82, 24.66], [3.06, 7.09, 25.4], [-8.37, 8.65, 25.91], [-5.99, 11.97, 26.45], [-7.48, 10.76, 26.14], [0.68, 5.61, 26.43], [4.29, 7.98, 27.58], [-6.22, 10.64, 28.89], [2.88, 6.86, 28.43], [-2.98, 5.21, 7.14], [0.93, 10.82, 8.33], [-2.88, 4.56, 8.8], [-1.85, 6.15, 9.36], [0.09, 9.31, 9.35], [1.78, 8.5, 9.52], [-1.59, 3.53, 9.82], [-4.03, 5.09, 10.26], [4.1, 8.01, 10.9], [-2.26, 7.15, 10.94], [0.49, 10.36, 10.94], [-0.52, 4.0, 11.45], [-1.38, 5.56, 11.97], [-1.63, 2.8, 12.49], [-3.95, 4.26, 12.89], [0.98, 9.38, 13.53], [-2.85, 3.07, 13.97], [-1.9, 4.66, 14.47], [-4.67, 7.88, 14.55], [-3.03, 6.99, 14.64], [-1.62, 2.07, 15.11], [-3.96, 3.55, 15.5], [-0.69, 6.53, 15.97], [-2.33, 5.64, 16.05], [0.44, 8.87, 16.14], [-0.5, 2.55, 16.64], [-1.36, 4.14, 17.08], [-1.63, 1.41, 17.7], [0.71, 10.71, 18.09], [0.98, 7.98, 18.71], [1.84, 9.57, 19.15], [-1.9, 3.25, 19.65], [-4.67, 6.48, 19.74], [-3.03, 5.59, 19.82], [3.06, 8.57, 20.29], [0.72, 10.05, 20.68], [-0.69, 5.13, 21.15], [-2.33, 4.24, 21.24], [-4.24, 7.46, 21.32], [-0.5, 1.14, 21.82], [-1.36, 2.74, 22.26], [3.02, 7.88, 22.86], [0.69, 9.25, 23.32], [-3.64, 6.45, 23.69], [1.82, 8.05, 24.34], [-1.98, 1.78, 24.96], [-4.97, 5.43, 24.66], [-3.46, 4.04, 24.68], [-1.41, 6.76, 25.77], [0.75, 8.38, 25.98], [-1.18, 3.9, 26.3], [-2.83, 3.03, 26.14], [-4.05, 6.1, 26.28], [-0.2, 7.14, 27.19], [2.49, 9.43, 28.74], [-1.97, 6.09, 28.71], [1.94, 2.99, 40.81], [-4.58, 13.72, 40.28], [-0.94, 2.83, 39.94], [1.61, 5.6, 39.34], [3.78, 7.77, 39.41], [1.75, 2.73, 38.55], [0.22, 1.12, 37.77], [-6.4, 11.84, 37.0], [-4.33, 14.01, 37.05], [-0.11, 3.69, 36.21], [1.95, 5.88, 36.28], [0.04, 0.77, 35.5], [3.14, 7.15, 34.76], [1.15, 2.06, 33.92], [-6.12, 12.11, 34.0], [2.77, 9.7, 33.25], [0.13, 3.98, 33.11], [2.92, 6.71, 32.47], [1.5, 5.09, 31.58], [4.2, 8.12, 31.13], [-7.62, 10.18, 30.54], [-5.6, 12.77, 28.47], [-1.3, 2.15, 29.99], [0.89, 4.9, 29.4], [-1.18, 5.62, 40.81], [1.66, 8.45, 40.28], [-4.06, 5.46, 39.94], [-1.51, 8.23, 39.34], [0.66, 10.4, 39.41], [-1.37, 5.37, 38.55], [-2.9, 3.75, 37.77], [-0.16, 6.57, 37.0], [1.91, 8.74, 37.05], [-3.23, 6.33, 36.21], [-1.17, 8.51, 36.28], [-3.08, 3.4, 35.5], [0.02, 9.78, 34.76], [-1.95, 4.66, 33.9], [0.13, 6.86, 33.99], [-0.33, 12.28, 33.23], [-2.95, 6.6, 33.18], [-0.25, 9.37, 32.47], [-1.77, 7.77, 31.56], [0.82, 10.62, 30.84], [-1.71, 5.01, 30.69], [1.51, 7.77, 29.96], [-4.89, 4.69, 30.09], [-2.86, 7.43, 29.04], [-4.3, 8.26, 40.81], [-1.46, 11.08, 40.28], [-7.18, 8.1, 39.94], [-4.63, 10.87, 39.34], [-2.46, 13.04, 39.41], [-4.49, 8.0, 38.55], [-6.02, 6.38, 37.77], [-3.28, 9.2, 37.0], [-1.21, 11.38, 37.05], [-6.35, 8.96, 36.21], [-4.29, 11.15, 36.28], [-6.2, 6.03, 35.5], [-3.1, 12.42, 34.76], [-5.05, 7.3, 33.97], [-3.0, 9.47, 33.98], [-3.46, 14.94, 33.32], [-6.11, 9.23, 33.22], [-3.47, 12.02, 32.48], [-4.88, 10.41, 31.64], [-2.35, 13.18, 30.86], [-4.99, 7.54, 31.07], [-2.25, 10.21, 30.07], [-3.53, 15.0, 29.77], [-4.78, 9.83, 28.75]], "largest_force_eV_per_A": 0.097}, "notes_on_the_results": {"warnings": ["The Fermi level has reached r²SCAN's own conduction band, whose carriers hold it back, so the barriers are less sure. The edges are read just behind the relaxed atoms.", "The joined cell has rearranged, moving an atom of O in Te₂O₅ by 2.4 Å and an atom of Y in YSi₂ by 1.8 Å, and another search could end elsewhere.", "The crystals have begun to react or mix, and the values include that. These atoms have lost at least half of their shortest bonds to their own crystal, and are bonded to the other: 6 O of Te₂O₅ (from Te to Si), 1 Te of Te₂O₅ (from O to Si) and 1 Y of YSi₂ (from Si to O).", "Alone, the slab of Te₂O₅ has rearranged, moving an atom of O by 1.9 Å. Its bare levels are that slab's, and the work is measured against it."]}, "run_times": ["structure search with the learned potential PET-MAD and D3 (240 atoms): 1,024 s on 16 vCPUs (AMD EPYC).", "r²SCAN+rVV10 potentials and edges of a bulk crystal in our DFT code (14 atoms): 13 s on 16 vCPUs (AMD EPYC).", "HSE06 band edges of a bulk crystal in our DFT code (14 atoms): 17 s on 16 vCPUs (AMD EPYC).", "r²SCAN+rVV10 relaxation of a slab in our DFT code, 5 runs (72 to 240 atoms): 37 to 2,312 s each on 16 vCPUs (AMD EPYC, Intel Xeon).", "r²SCAN+rVV10 single point of a slab in our DFT code, 2 runs (240 atoms): 297 to 518 s each on 60 vCPUs (AMD EPYC, Intel Xeon).", "r²SCAN+rVV10 single point of a slab in our DFT code, 3 runs (72 to 168 atoms): 62 to 956 s each on 16 vCPUs (Intel Xeon)."]}